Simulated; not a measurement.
{"formula": "La3Mn2Si2N3", "space_group": "I4/mmm", "property": "altermagnetism and spin splitting", "method": {"name": "r²SCAN", "program": "dft", "known_error": "Its classing of a given order agreed with a second analysis for all 137 antiferromagnets in our tests, so it is as sure as the calculated order and structure."}, "notes": ["In the calculated order, spins are opposed in half of the Mn–Mn pairs at 2.71 Å and in half at 3.83 Å. The real crystal's pattern can be another.", "The remaining notes are on the crystal's structure and ground state.", "r²SCAN can give a metal moments that are too large, or that the real one lacks, and can choose the wrong order."], "caution": "The crystal's structure or ground state is in some doubt; see the notes after the results.", "structure": {"cell": {"a": 3.826, "c": 22.809}, "sites": [["La", "2a", 0, 0, 0], ["La", "4e", 0, 0, 0.3844], ["Mn", "4d", 0, 0.5, 0.25], ["Si", "4e", 0, 0, 0.1857], ["N", "2b", 0, 0, 0.5], ["N", "4e", 0, 0, 0.1084]], "relaxed_in": "r²SCAN", "starting_structure": "a guess, made by putting other elements into another crystal's structure, and relaxing or resizing it with learned potentials"}, "values": {"is_altermagnet": false, "largest_spin_moment_within_a_sphere_μB": 2.76}, "ground_state": {"method": "r²SCAN", "program": "dft", "energy_above_hull_meV_per_atom": 18, "magnetic_order": "antiferromagnetic"}, "notes_on_the_results": {"notes": ["It isn't an altermagnet, since a translation takes one spin's atoms to the other's, which makes the two spins' bands the same at every k-point. None of the orders that were searched is one.", "The remaining notes are on the crystal's structure and ground state.", "In its magnetic order, a distortion strains the crystal by up to 1.4% and shifts atoms by up to 0.09 Å, which is averaged out in the structure that is given.", "The ground state's bands, in r²SCAN, touch or overlap only slightly, and that functional can close a real gap."]}}